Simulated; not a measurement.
{"series": "Wet etching by OH⁻ with N(CH₃)₄⁺, with 3 further water molecules: B–OSi(OH)₃, with OH or F on the centre", "what_changes": "the number of F groups on the centre", "about": "These values are gathered from the members' own records, and the series may have further members that aren't given here. A pair of members is compared in the methods that have both. The methods disagree on it if two put it in opposite orders, each by more than any stated margin, and it's otherwise too close to tell if one is within that margin. Signs are counted likewise. A percentage is null where the mean size is within the margin. Agreement between methods doesn't show that they're right.", "quantities": [{"quantity": "the free-energy barrier at 25 °C, in kJ/mol, as the largest rise from the separate reactants, their complex or an intermediate", "methods_and_checks": ["Each cluster is a free molecule, whose name gives the bond that breaks after a dash, or as atoms 1 and 2 of its SMILES, and one step's rate isn't a film's etch rate. The functionals' values are def2-TZVPD single points by PySCF 2.15.1, in SMD water unless another continuum is named, on B3LYP-D4's structures, which a learned potential proposed, and with B3LYP-D4's vibrations. Any CCSD(T) is Psi4 1.11's DLPNO, with MP2's correction to the basis limit and ωB97M-V's solvation. The separate reactants are the cluster alone, and the etchant with its waters, each at 1 mol/L but for water, which is pure. Every method's barrier is along the path whose top is the lowest found by ωB97M-V, though it may start from a minimum beside that path, and every method's highest free energy is on that same path, which needn't be the lowest by the other methods. These calculations missed their check against measurements. ωB97M-V's barriers are 13 kJ/mol (17%) off on average for molecules in water, and order 49 of 53 clearly different pairs rightly, but its differences are about as far off as the measured ones are large. Against films' etch rates it's 27 kJ/mol (30%) off for Si, Ge and their compounds, and 44 (54%) too low for metals' oxides. It orders only 24 of 35 clear pairs of films rightly, and wrongly makes nitride faster than silica in dilute HF, and Ge slower than Si in H₂O₂.", "Water's own path also runs in such a bath, so a barrier above water's doesn't mean that this etchant slows the step.", "The etchant's parts start together, and the cost of bringing them together from a dilute bath is left out."], "members": [{"member": "B(OH)₂–OSi(OH)₃", "note": "Associative. Its zero leaves out the coming together of C₄H₁₂N⁺ and OH⁻ from a dilute bath, whose free energy is +6 kJ/mol by ωB97M-V at 1 mol/L, from three waters round each.", "ωB97M-V": 35.5, "PBE0-D3(BJ)": 40.3, "r²SCAN-D4": 34.7, "LC-ωPBE-D3(BJ)": 38.1, "ωB97M-V in C-PCM": 45.0}, {"member": "B(OH)F–OSi(OH)₃", "note": "Associative. Its zero leaves out the coming together of C₄H₁₂N⁺ and OH⁻ from a dilute bath, whose free energy is +6 kJ/mol by ωB97M-V at 1 mol/L, from three waters round each.", "ωB97M-V": 56.6, "PBE0-D3(BJ)": 59.6, "r²SCAN-D4": 52.7, "LC-ωPBE-D3(BJ)": 62.7, "ωB97M-V in C-PCM": 62.7}, {"member": "BF₂–OSi(OH)₃", "note": "Associative. Its zero leaves out the coming together of C₄H₁₂N⁺ and OH⁻ from a dilute bath, whose free energy is +6 kJ/mol by ωB97M-V at 1 mol/L, from three waters round each.", "ωB97M-V": 101.9, "PBE0-D3(BJ)": 92.6, "r²SCAN-D4": 85.6, "LC-ωPBE-D3(BJ)": 96.9}]}, {"quantity": "the path's highest free energy above the separate reactants at 25 °C, in kJ/mol", "methods_and_checks": ["Each cluster is a free molecule, whose name gives the bond that breaks after a dash, or as atoms 1 and 2 of its SMILES, and one step's rate isn't a film's etch rate. The functionals' values are def2-TZVPD single points by PySCF 2.15.1, in SMD water unless another continuum is named, on B3LYP-D4's structures, which a learned potential proposed, and with B3LYP-D4's vibrations. Any CCSD(T) is Psi4 1.11's DLPNO, with MP2's correction to the basis limit and ωB97M-V's solvation. The separate reactants are the cluster alone, and the etchant with its waters, each at 1 mol/L but for water, which is pure. Every method's barrier is along the path whose top is the lowest found by ωB97M-V, though it may start from a minimum beside that path, and every method's highest free energy is on that same path, which needn't be the lowest by the other methods. These calculations missed their check against measurements. ωB97M-V's barriers are 13 kJ/mol (17%) off on average for molecules in water, and order 49 of 53 clearly different pairs rightly, but its differences are about as far off as the measured ones are large. Against films' etch rates it's 27 kJ/mol (30%) off for Si, Ge and their compounds, and 44 (54%) too low for metals' oxides. It orders only 24 of 35 clear pairs of films rightly, and wrongly makes nitride faster than silica in dilute HF, and Ge slower than Si in H₂O₂.", "Water's own path also runs in such a bath, so a barrier above water's doesn't mean that this etchant slows the step.", "The etchant's parts start together, and the cost of bringing them together from a dilute bath is left out."], "members": [{"member": "B(OH)₂–OSi(OH)₃", "ωB97M-V": 3.3, "PBE0-D3(BJ)": 6.4, "r²SCAN-D4": 0.4, "ωB97M-V in C-PCM": 1.6}, {"member": "B(OH)F–OSi(OH)₃", "ωB97M-V": -11.9, "PBE0-D3(BJ)": -8.9, "r²SCAN-D4": -13.9, "LC-ωPBE-D3(BJ)": -7.6, "ωB97M-V in C-PCM": -15.3}, {"member": "BF₂–OSi(OH)₃", "ωB97M-V": -18.1, "PBE0-D3(BJ)": -21.0, "r²SCAN-D4": -29.9, "LC-ωPBE-D3(BJ)": -18.9}]}]}